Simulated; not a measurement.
{"property": "how strain changes a point defect's energies", "host": "SiGe ordered as zinc blende", "formula": "SiGe", "defect": "an interstitial F paired with an interstitial O", "symbol": "F_i–O_i", "method": "Plane-wave PAW DFT, in a supercell of 256 sites with one k-point away from Γ, Gaussian smearing of 0.01 eV and no symmetry, at 0 K and without vibrations, dispersion or spin–orbit coupling. Each charge starts from its own lowest site, structure and spin, which a search of many sites, rebonded shapes and random moves had found in r²SCAN and HSE06, without strain and with an older build. HSE06 relaxed the atoms to 0.005 eV/Å without strain, and to 0.01 at each strain of the series. DD-r²SCAN and r²SCAN each moved the atoms again, without strain. Each method has its own lattice and elastic constants, and its cutoff's middle is 510 eV in HSE06, 570 eV in DD-r²SCAN and 570 eV in r²SCAN. DD-r²SCAN is a dielectric-dependent global hybrid on r²SCAN, whose 7.7% of exact exchange is the inverse of r²SCAN's optical permittivity. G₀W₀ gives only the slope of the host's gap, on r²SCAN's orbitals and lattice and among 6×6×6 k-points. Each relaxed cell was searched for lower electronic states. A strained one starts from the unstrained structure and magnetic order, so another form may come lower under strain. Dipoles come from the stress less the perfect supercell's, averaged over the defect's own symmetry. Charged formation energies have Kumagai and Oba's correction, with r²SCAN's static permittivity and its slope in the strain. Their dipoles take the band edge's own slope, in place of the program's estimated offset.", "known_error": "Against measurements, and as a share of their mean size, HSE06 missed the volumes of 12 dopants in Si, Ge, GaAs and diamond by 20% on average, the pressure shifts of 16 levels in Si, Ge, GaAs and InP by 19%, and the traceless dipoles of 6 defects in Si and diamond by 26%, with every clear sign right. Most of those levels' shifts are largely the band's own. No other host was checked, and so no oxide or nitride.", "definitions": "Strain and stress are positive in tension. The conventional cell's a lies along x and its b in the plane of x and y, and tensors are listed as xx, yy, zz, yz, xz and xy. The elastic dipole is minus the formation energy's slope in the strain, with the atoms' chemical potentials fixed. The relaxation volume is that energy's slope in the pressure, where 1 Å³ is 6.24 meV/GPa. It's the crystal's change of volume at a fixed number of sites. An atom's listed neighbours are only its nearest, and may leave out bonds that are over about a tenth longer. A charged defect's values depend on where its electrons go, and have the Fermi level tied to the valence band's top unless they name the conduction band. Where a strain splits either edge, dipoles and slopes take its mean, while the series takes the highest valence state and the lowest conduction one. Under biaxial strain the crystal is a film on the named plane with a free face, and under uniaxial stress a bar along the named direction with free sides, both by linear elasticity. Slopes are for the printed orientation under each equivalent plane or direction. The series takes at each sign the one that lowers the energy most, as if the defect could turn. Each charge is oriented and turned by itself, so the difference of two charges' printed slopes needn't be a level's.", "notes": [], "host_crystal": {"space_group": "F-43m", "a_b_c_Å": {"HSE06": [5.551, 5.551, 5.551], "DD-r²SCAN": [5.538, 5.538, 5.538], "r²SCAN": [5.547, 5.547, 5.547]}, "volume_per_atom_Å3": {"HSE06": 21.38, "DD-r²SCAN": 21.24, "r²SCAN": 21.33}, "bulk_modulus_GPa": {"HSE06": 85, "DD-r²SCAN": 87, "r²SCAN": 84}, "elastic_constants_in_HSE06_GPa": {"C11": 150, "C12": 53, "C44": 76}, "band_gap_eV": {"HSE06": 1.1, "DD-r²SCAN": 1.08, "r²SCAN": 0.77}, "gap_under_pressure_meV_per_GPa": {"HSE06": -17.4, "DD-r²SCAN": -16.5, "r²SCAN": -17.6, "G₀W₀": -11.4}, "dipole_to_add_per_unit_charge_for_the_conduction_band_in_HSE06_eV": [-1.5, -1.5, -1.5, 0.0, 0.0, 0.0]}, "states": [{"charge": 1, "net_spin_μB": 0, "structure_in_HSE06": {"point_group_within_0.04_Å": "m", "in_words": "One F lies between the sites, with 1 Si at 1.66 Å. One O lies between the sites, with 1 Si at 1.60 Å and 1 Ge at 1.82 Å. One Ge has 1 F at 2.11 Å and 3 Si at 2.38 to 2.39 Å, and lies 0.65 Å from a site of Ge, which in the perfect crystal has 4 neighbours at a mean 2.40 Å. The host's other largest moves are Si by 0.49 Å and Ge by 0.39 Å.", "nearest_atoms_Å": ["Ge 0.94 -0.94 -0.86", "F 0.28 -0.28 1.03", "O -1.22 1.22 -0.17", "Si -0.87 0.87 1.35", "Ge -2.42 2.42 -0.82", "Si -0.89 -1.97 -1.97", "Si 1.97 0.89 -1.97", "Si 2.13 -2.13 0.83"]}, "Bader_charges_and_volumes_in_HSE06": "F -0.91 e and 12.3 Å³; O -1.54 e and 16.1 Å³; Ge -0.11 e and 22.2 Å³; the perfect host's Ge -0.29 e and 23.2 Å³; the perfect host's Si +0.29 e and 19.5 Å³", "elastic_dipole_eV": {"HSE06": [12.0, 12.0, 13.3, 0.2, -0.2, -4.8], "DD-r²SCAN": [12.1, 12.1, 13.2, 0.2, -0.2, -4.9], "r²SCAN": [11.8, 11.8, 13.0, 0.2, -0.2, -4.8]}, "relaxation_volume_Å3": {"HSE06": 23.4, "DD-r²SCAN": 23.0, "r²SCAN": 23.3}, "relaxation_volume_with_the_Fermi_level_at_the_conduction_band_Å3": {"HSE06": 20.6, "DD-r²SCAN": 20.4, "r²SCAN": 20.4}, "slopes_of_the_formation_energy": {"meV_per_%_of_biaxial_strain": {"(0 0 1)": {"HSE06": -146, "DD-r²SCAN": -148, "r²SCAN": -146}, "(0 1 0), (1 0 0)": {"HSE06": -168, "DD-r²SCAN": -168, "r²SCAN": -166}}, "meV_per_%_of_strain_under_uniaxial_stress": {"[1 1 0]": {"HSE06": -21, "DD-r²SCAN": -21, "r²SCAN": -21}, "[1 -1 0]": {"HSE06": -120, "DD-r²SCAN": -122, "r²SCAN": -120}, "[1 0 -1], [0 1 1]": {"HSE06": -82, "DD-r²SCAN": -83, "r²SCAN": -82}, "[0 1 -1], [1 0 1]": {"HSE06": -79, "DD-r²SCAN": -79, "r²SCAN": -78}}}}, {"charge": -1, "net_spin_μB": 0, "structure_in_HSE06": {"point_group_within_0.04_Å": "m", "in_words": "One O lies between the sites, with 1 Si at 1.63 Å and 1 Ge at 1.80 Å. One F lies between the sites, with 1 Si at 1.77 Å. The host's other largest moves are Ge by 0.55 Å.", "nearest_atoms_Å": ["F -0.37 0.37 1.09", "O 0.37 -0.37 -1.09", "Si 0.79 -0.79 0.43", "Ge -0.85 0.85 -1.60"]}, "Bader_charges_and_volumes_in_HSE06": "O -1.51 e and 14.5 Å³; F -0.93 e and 11.5 Å³", "elastic_dipole_eV": {"HSE06": [8.4, 8.4, 7.8, -5.0, 5.0, -3.7], "DD-r²SCAN": [8.6, 8.6, 7.9, -5.2, 5.2, -3.8], "r²SCAN": [8.4, 8.4, 7.7, -5.1, 5.1, -3.8]}, "relaxation_volume_Å3": {"HSE06": 15.5, "DD-r²SCAN": 15.5, "r²SCAN": 15.6}, "relaxation_volume_with_the_Fermi_level_at_the_conduction_band_Å3": {"HSE06": 18.2, "DD-r²SCAN": 18.1, "r²SCAN": 18.4}, "slopes_of_the_formation_energy": {"meV_per_%_of_biaxial_strain": {"(0 0 1)": {"HSE06": -114, "DD-r²SCAN": -117, "r²SCAN": -115}, "(0 1 0), (1 0 0)": {"HSE06": -102, "DD-r²SCAN": -105, "r²SCAN": -103}}, "meV_per_%_of_strain_under_uniaxial_stress": {"[1 1 0]": {"HSE06": -17, "DD-r²SCAN": -17, "r²SCAN": -16}, "[1 -1 0]": {"HSE06": -93, "DD-r²SCAN": -96, "r²SCAN": -95}, "[1 0 -1], [0 1 1]": {"HSE06": 3, "DD-r²SCAN": 4, "r²SCAN": 3}, "[0 1 -1], [1 0 1]": {"HSE06": -102, "DD-r²SCAN": -105, "r²SCAN": -102}}}}], "levels": [{"transition": "(+1/-1)", "above_the_valence_band_eV": {"HSE06": 0.44, "DD-r²SCAN": 0.37, "r²SCAN": 0.21}, "growth_of_its_distance_from_the_valence_band_meV_per_GPa": {"HSE06": -25, "DD-r²SCAN": -23, "r²SCAN": -24}, "growth_of_its_distance_from_the_conduction_band_meV_per_GPa": {"HSE06": 7, "DD-r²SCAN": 7, "r²SCAN": 6}}], "agreement_of_the_methods": "Each of the defect's volumes and slopes has 3 methods. Of the 17 that aren't close to zero, they agree on every sign, and their range is a median 2% of the largest size. They agree on the order of the charges' volumes.", "series_in_HSE06": {"hydrostatic_pressure": {"volume_change_%": [-1.5, 0.0, 1.5], "pressure_GPa": [1.32, 0.0, -1.23], "band_gap_eV": [1.074, 1.096, 1.118], "charge_+1": {"change_in_formation_energy_meV": [188, 0, -185], "the_same_at_the_conduction_band_meV": [166, 0, -163], "mean_distance_from_F_to_its_1_nearest_Si_Å": [1.663, 1.664, 1.666], "mean_distance_from_O_to_its_1_nearest_Si_Å": [1.601, 1.6, 1.599]}, "charge_-1": {"change_in_formation_energy_meV": [124, 0, -122], "mean_distance_from_O_to_its_1_nearest_Si_Å": [1.629, 1.63, 1.631], "mean_distance_from_F_to_its_1_nearest_Si_Å": [1.776, 1.772, 1.768]}, "(+1/-1)_above_the_valence_band_eV": [0.409, 0.441, 0.472]}, "biaxial_strain_on_(0 0 1)_unless_another_is_named": {"strain_%": [-2.0, -1.0, 0.0, 1.0, 2.0], "stress_GPa": [-3.53, -1.71, 0.0, 1.6, 3.09], "volume_change_per_unit_strain": 1.29, "band_gap_eV": [0.855, 0.978, 1.096, 0.923, 0.756], "rise_of_the_valence_top_beyond_its_mean_slope_meV": [99, 47, 0, 88, 174], "what_spin–orbit_coupling_would_add_to_that_rise_meV": [1, 0, 0, -29, -41], "charge_+1": {"plane": ["(0 0 1)", "(0 0 1)", null, "(0 1 0)", "(0 1 0)"], "change_in_formation_energy_meV": [386, 192, 0, -82, -169], "the_same_at_the_conduction_band_meV": [145, 74, 0, -255, -509], "mean_distance_from_F_to_its_1_nearest_Si_Å": [1.658, 1.661, 1.664, 1.664, 1.664], "mean_distance_from_O_to_its_1_nearest_Si_Å": [1.604, 1.602, 1.6, 1.6, 1.6]}, "charge_-1": {"plane": ["(0 1 0)", "(0 1 0)", null, "(0 0 1)", "(0 0 1)"], "change_in_formation_energy_meV": [106, 55, 0, -201, -398], "mean_distance_from_O_to_its_1_nearest_Si_Å": [1.628, 1.629, 1.63, 1.63, 1.629], "mean_distance_from_F_to_its_1_nearest_Si_Å": [1.777, 1.775, 1.772, 1.768, 1.766]}, "(+1/-1)_above_the_valence_band_eV": [0.301, 0.373, 0.441, 0.381, 0.326]}, "uniaxial_stress_along_[1 1 0]_unless_another_is_named": {"strain_%": [-1.0, 0.0, 1.0], "stress_GPa": [-1.62, 0.0, 1.55], "volume_change_per_unit_strain": 0.62, "band_gap_eV": [0.99, 1.096, 1.006], "rise_of_the_valence_top_beyond_its_mean_slope_meV": [71, 0, 42], "what_spin–orbit_coupling_would_add_to_that_rise_meV": [-25, 0, -8], "charge_+1": {"direction": ["[1 1 0]", null, "[1 -1 0]"], "change_in_formation_energy_meV": [91, 0, -80], "the_same_at_the_conduction_band_meV": [-15, 0, -171], "mean_distance_from_F_to_its_1_nearest_Si_Å": [1.665, 1.664, 1.667], "mean_distance_from_O_to_its_1_nearest_Si_Å": [1.599, 1.6, 1.598]}, "charge_-1": {"direction": ["[1 0 -1]", null, "[0 1 -1]"], "change_in_formation_energy_meV": [-75, 0, -144], "mean_distance_from_O_to_its_1_nearest_Si_Å": [1.631, 1.63, 1.633], "mean_distance_from_F_to_its_1_nearest_Si_Å": [1.771, 1.772, 1.767]}, "(+1/-1)_above_the_valence_band_eV": [0.358, 0.441, 0.41]}}, "run_times": ["HSE06 relaxation and search for lower states of the perfect supercell, in the DFT code (256 atoms): 78 s on one H200.", "HSE06 relaxation and search for lower states, in the DFT code (258 atoms): 89 s on one H200.", "HSE06 relaxations and searches for lower states under strain of the perfect supercell, in the DFT code, 4 runs (256 atoms): 139 to 271 s each on one H200.", "HSE06 relaxations and searches for lower states under strain of the perfect supercell, in the DFT code, 3 runs (256 atoms): 151 to 154 s each on one H100.", "HSE06 relaxations and searches for lower states under strain, in the DFT code (258 atoms): 655 s on one H200.", "HSE06 relaxation and search for lower states, in the DFT code (258 atoms): 97 s on one H100.", "HSE06 relaxations and searches for lower states under strain, in the DFT code (258 atoms): 713 s on one H100.", "DD-r²SCAN relaxation and search for lower states of the perfect supercell, in the DFT code (256 atoms): 102 s on one H200.", "DD-r²SCAN relaxation and search for lower states, in the DFT code, 2 runs (258 atoms): 111 to 115 s each on one H200.", "r²SCAN relaxation and search for lower states of the perfect supercell, in the DFT code (256 atoms): 176 s on 32 vCPUs (AMD EPYC).", "r²SCAN relaxation and search for lower states, in the DFT code, 2 runs (258 atoms): 228 to 247 s each on 32 vCPUs (AMD EPYC)."]}